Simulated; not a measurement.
{"formula": "LaCoPN", "space_group": "P4/nmm", "property": "Bader charges", "method": {"name": "r²SCAN, with Bader's analysis of the density", "program": "our DFT code", "known_error": "In our tests on over 100 crystals, our DFT code's and VASP's mean charges of an element differed by 0.01 e in the median, and by about 0.3 e at most, in perchlorates, where our DFT code's match a calculation with all the electrons."}, "notes": ["A Bader charge is not an oxidation state: in a salt it's usually smaller, and in an alloy it also counts how the atoms share the space.", "Our own script averages the atoms' charges, and gives any maximum of the density on a bond between two like atoms of a non-metal or metalloid to those atoms.", "Electrons between the atoms, as in an electride, count as an atom's unless the density has a maximum there.", "The remaining notes are on the crystal's structure and ground state.", "r²SCAN can give a metal moments that are too large, or that the real one lacks, and can choose the wrong order."], "caution": "The crystal's structure or ground state is in some doubt; see the notes after the results.", "values": {"mean_charges_e": {"La": 1.75, "Co": 0.02, "P": 0.17, "N": -1.94}, "mean_basin_volumes_Å3": {"La": 19.1, "Co": 11.4, "P": 12.7, "N": 14.7}}, "structure": {"origin_choice": 2, "cell": {"a": 3.798, "c": 8.029}, "sites": [["La", "2c", 0.25, 0.25, 0.3295], ["Co", "2a", 0.75, 0.25, 0], ["P", "2c", 0.25, 0.25, 0.8581], ["N", "2c", 0.25, 0.25, 0.6432]], "relaxed_in": "r²SCAN", "starting_structure": "a guess, made by putting other elements into another crystal's structure, and relaxing or resizing it with learned potentials"}, "ground_state": {"method": "r²SCAN", "program": "our DFT code", "energy_above_hull_meV_per_atom": 0, "magnetic_order": "ferromagnetic", "kind_of_order_is_decided_in_this_method": false}, "notes_on_the_results": {"notes": ["The remaining notes are on the crystal's structure and ground state.", "The magnetic order is undecided, since the lowest states are too close to rank with confidence."]}, "run_times": {"this_property": ["Our DFT code, r²SCAN single point with Bader charges (8 atoms, 800 k-points, spin-polarised): 64 s on 4 vCPUs (AMD EPYC)."]}}